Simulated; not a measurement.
{"formula": "Rb2ZnSiTe4", "space_group": "I-42m", "property": "effective masses", "method": {"name": "r²SCAN+rVV10 without spin–orbit coupling or phonons, as the bare bands' conductivity masses, averaged over each edge's carriers at 300 K", "program": "The DFT code and BoltzTraP2 26.3.1", "known_error": "In our tests against HSE06 with spin–orbit coupling, r²SCAN's mean masses were 8% off for the electrons of 12 semiconductors and 13% off for the holes of nine, which were mostly too light."}, "notes": ["A carrier's mass is the harmonic mean over directions.", "The distance to the next band is the least at one k-point, among the states within 0.1 eV of the edge.", "Spin–orbit coupling on its heavy atoms can change the masses markedly.", "Coordinates of k are in the reciprocal axes of the conventional cell.", "The remaining notes are on the crystal's structure and ground state.", "The gap in r²SCAN+rVV10 is typically 20 to 30% too narrow, by our tests.", "With spin–orbit coupling a gap in r²SCAN+rVV10 is usually too narrow, so it needn't be nearer the real one than the gap without."], "values": {"electron_mass_mₑ": 0.38, "electron_masses_by_direction_mₑ": {"in the ab plane": 0.37, "along c": 0.39}, "electron_density_of_states_mass_mₑ": 0.37, "effective_density_of_conduction_states_at_300_K_per_cm3": 5.6e+18, "conduction_bottom_at": "zone-boundary point k = (1, 0, 0)", "distance_to_the_next_conduction_band_eV": 2.1, "hole_mass_mₑ": 0.79, "hole_masses_by_direction_mₑ": {"in the ab plane": 0.74, "along c": 0.91}, "hole_density_of_states_mass_mₑ": 2.7, "effective_density_of_valence_states_at_300_K_per_cm3": 1.1e+20, "valence_top_at": "near k = (0.11, 0.11, 0)", "distance_to_the_next_valence_band_eV": 0.0}, "structure": {"cell": {"a": 8.723, "c": 6.962}, "sites": [["Rb", "4c", 0, 0.5, 0], ["Zn", "2a", 0, 0, 0], ["Si", "2b", 0, 0, 0.5], ["Te", "8i", 0.1582, 0.1582, 0.266]], "relaxed_in": "r²SCAN+rVV10", "starting_structure": "a guess, made by putting other elements into a structure that a learned potential had relaxed, and scaling its cell"}, "ground_state": {"method": "r²SCAN+rVV10", "program": "dft", "energy_above_hull_meV_per_atom": 0, "magnetic_order": "none"}, "run_times": {"this_property": ["r²SCAN+rVV10 single point with band energies, 2 runs (8 atoms, 32 k-points): 16 s (bands at 1 k-point) and 18 s (bands at 27 k-points) on 4 vCPUs (Intel Xeon).", "r²SCAN+rVV10 single point with band energies, 5 runs (8 atoms, 32 k-points): from 5 s (bands at 141 k-points) to 31 s (bands at 320 k-points) on 16 vCPUs, summing to 1.7 min.", "BoltzTraP2, band interpolation and Boltzmann transport (8 atoms, 4 bands, 628 irreducible k-points): 20 s on 4 vCPUs (Intel Xeon).", "Together these used 31 vCPU-minutes."]}}